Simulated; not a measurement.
{"step": "CH3CCH* → CH3CC* + H*", "face": "CoSi(100)", "method": "r²SCAN+rVV10 single points in two plane-wave PAW programs, our DFT code and VASP 6.6.1 (at 600 eV, mostly on its GW or hard potentials, with real-space projectors and from a rough start in RPBE), on a saddle and the minima on its two sides, as rev-vdW-DF2 made them from a learned potential's path. They share the slab of 96 atoms, the k-mesh and the smearing. Both values are without spin, so that they can be compared. rev-vdW-DF2 found no moment at the saddle, though r²SCAN may have a lower, magnetic state. The minima needn't be the lowest states of the reactants and products, and a star marks what is adsorbed. This tests the programs, and says nothing of the functional's own error.", "bonded": {"before": "C to 2 Co and 1 Si; C to 1 Co and 1 Si", "top": "C to 2 Co and 1 Si; H to 1 Co; C to 1 Co and 1 Si", "after": "C to 2 Co and 1 Si; H to 1 Co; C to 1 Co and 1 Si"}, "top_above_the_minimum_before_it_eV": {"our DFT code": 0.565, "VASP": 0.569, "difference": "0.004 eV, 0.7% of their mean size"}, "top_above_the_minimum_after_it_eV": {"our DFT code": 0.111, "VASP": 0.112, "difference": "0.001 eV, 0.9% of their mean size"}, "run_times": ["r²SCAN+rVV10 single point on a slab in our DFT code, with a search for lower electronic states, 3 runs (103 atoms): 251 to 260 s each on 16 vCPUs (AMD EPYC, Intel Xeon)."]}